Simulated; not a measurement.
{"formula": "Sr3ZnO4", "space_group": "Cmmm", "property": "band gap", "method": {"name": "HSE06, without phonons or spin–orbit coupling, but for the values that name the coupling", "program": "dft", "known_error": "In our tests on 31 oxides and halides of Zn, Cd, Ga, In, Ge, Sn or Sb, HSE06's gap was nearly always narrower than the measured one, by 0.55 eV on average."}, "structure": {"cell": {"a": 6.946, "b": 10.49, "c": 3.414}, "sites": [["Sr", "2a", 0, 0, 0], ["Sr", "4f", 0.25, 0.25, 0.5], ["Zn", "2b", 0.5, 0, 0], ["O", "4h", 0.2903, 0, 0.5], ["O", "4i", 0, 0.2312, 0]], "relaxed_in": "r²SCAN", "starting_structure": "a guess, made by putting other elements into a known structure and scaling its cell"}, "values": {"band_gap_eV": 3.51, "gap_type": "direct", "valence_top_at": "Γ", "conduction_bottom_at": "Γ", "least_direct_gap_eV": 3.51, "band_gap_with_spin_orbit_eV": 3.49}, "ground_state": {"method": "r²SCAN", "program": "dft", "energy_above_hull_meV_per_atom": 192, "band_gap_eV": 2.54, "magnetic_order": "none"}, "notes_on_the_results": {"notes": ["The gap with spin–orbit coupling is HSE06's, less the 0.02 eV that the coupling takes from the gap in r²SCAN on this structure."]}, "run_times": {"this_property": ["HSE06 single point with band energies (8 atoms, 105 k-points, bands at 3 k-points): 13 s on 16 vCPUs (AMD EPYC).", "r²SCAN+SOC single point with band energies (8 atoms, 80 k-points, with a search for the band edges over many further k-points): 7 s on 16 vCPUs (AMD EPYC).", "Together these used 5.3 vCPU-minutes.", "Of these, the runs added for a study of the band edges with spin–orbit coupling (methods run: r²SCAN+SOC) used 1.9 vCPU-minutes.", "A calculation may also rest on runs that weren't added for it."]}}